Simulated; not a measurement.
{"material": "amorphous Si₈₁Sc₁₁Y₈ oxide", "family": "silicate, aluminate and oxynitride glasses", "design": {"Al": 0, "Mg": 0, "Sr": 0, "La": 0, "Y": 8, "Sc": 11, "Ta": 0, "Ti": 0, "nitrogen": 0}, "nominal_atomic_percent": {"Si": 27.88, "Sc": 3.79, "Y": 2.75, "O": 65.58}, "method": "One small cell of this glass, which a learned potential quenched from the melt. r²SCAN in the DFT code relaxed the atoms without spin, in a cell whose volume the potential had set, and HSE06 was run on the result. A gap lies between a cell's highest filled and lowest empty levels at Γ, so tail and defect states count. The formation energy is from the elements' crystals and O₂ and N₂ molecules, with no correction. The quench is many orders of magnitude faster than any real melt's, and the glass has no hydrogen or pores, so a deposited film may be denser or lighter. This composition may crystallise or unmix when it is really melted.", "check_against_measurements": "None of these values has been checked against measurements.", "atoms_in_the_cell": {"O": 53, "Sc": 3, "Si": 22, "Y": 3}, "shows_crystalline_order": false, "formation_energy_ev_per_atom": -3.039, "r2scan_gap_ev": 5.015, "hse06_gap_ev": 6.26, "relaxation": {"converged": true, "steps": 7, "energy_change_ev": -0.106, "largest_force_left_ev_per_angstrom": 0.039}, "structure_from_the_learned_potential": {"cubic_cell_side_angstrom": 10.64, "positions_angstrom": {"O": [[7.083, 10.305, 4.172], [3.427, 2.299, 10.302], [5.898, 8.417, 9.443], [8.595, 4.162, 8.143], [9.985, 9.27, 9.189], [3.786, 6.974, 9.45], [9.386, 0.859, 5.359], [3.259, 10.33, 10.629], [1.385, 7.82, 9.666], [0.648, 3.139, 8.674], [1.955, 7.572, 3.504], [0.66, 1.654, 3.76], [9.34, 2.239, 10.295], [1.213, 5.093, 7.187], [7.582, 3.732, 4.768], [5.281, 2.357, 8.398], [0.594, 5.772, 2.1], [6.35, 7.031, 1.392], [10.624, 3.027, 5.904], [6.656, 1.431, 6.486], [8.751, 6.34, 2.582], [7.66, 10.601, 9.65], [7.869, 9.448, 7.603], [3.253, 3.955, 8.342], [1.116, 0.902, 9.646], [8.803, 0.545, 2.824], [9.935, 7.451, 0.521], [5.365, 10.42, 8.157], [6.43, 10.327, 1.684], [2.841, 9.325, 5.345], [1.706, 1.473, 1.355], [4.935, 3.81, 4.261], [3.931, 0.97, 6.399], [8.088, 6.325, 6.698], [2.659, 9.767, 7.838], [6.54, 2.105, 2.895], [9.422, 8.957, 4.496], [4.27, 8.666, 3.227], [2.189, 10.288, 3.094], [0.017, 5.49, 4.894], [6.828, 7.049, 3.906], [2.978, 5.031, 2.978], [1.665, 5.256, 9.863], [6.682, 4.629, 2.45], [9.191, 4.866, 0.559], [1.335, 0.709, 6.151], [2.317, 3.93, 5.175], [3.147, 2.256, 3.345], [5.321, 4.288, 10.128], [9.638, 1.032, 8.08], [7.344, 5.946, 9.329], [9.815, 6.643, 8.653], [2.765, 6.795, 1.12]], "Sc": [[6.081, 8.72, 2.82], [3.799, 9.124, 9.223], [5.662, 6.463, 10.163]], "Si": [[5.298, 1.184, 7.261], [7.152, 0.637, 2.726], [8.912, 10.292, 8.596], [2.703, 10.5, 6.438], [1.968, 1.228, 2.898], [10.514, 1.871, 9.298], [3.346, 3.762, 3.934], [7.104, 6.186, 2.563], [0.88, 4.464, 5.729], [2.387, 6.657, 10.199], [6.67, 9.631, 8.753], [10.392, 7.785, 9.639], [2.066, 6.289, 2.504], [4.321, 3.255, 9.358], [1.688, 4.338, 8.521], [2.417, 1.043, 10.615], [0.269, 1.522, 5.298], [8.778, 10.378, 4.277], [8.471, 5.824, 8.155], [6.434, 3.542, 3.682], [2.809, 8.954, 3.778], [9.84, 6.053, 1.367]], "Y": [[7.796, 3.718, 10.231], [9.01, 6.87, 4.886], [8.311, 2.738, 6.485]]}}, "structure_relaxed_by_dft": {"cubic_cell_side_angstrom": 10.64, "positions_angstrom": {"O": [[7.098, 10.322, 4.167], [3.453, 2.249, 10.301], [5.889, 8.4, 9.423], [8.563, 4.15, 8.159], [9.948, 9.242, 9.3], [3.774, 6.98, 9.455], [9.41, 0.89, 5.322], [3.272, 10.281, 10.614], [1.372, 7.795, 9.654], [0.602, 3.132, 8.692], [1.948, 7.621, 3.492], [0.66, 1.71, 3.713], [9.343, 2.171, 10.308], [1.212, 5.083, 7.207], [7.547, 3.79, 4.767], [5.296, 2.35, 8.414], [0.601, 5.731, 2.157], [6.371, 7.046, 1.381], [10.636, 3.033, 5.898], [6.673, 1.441, 6.492], [8.753, 6.297, 2.611], [7.625, 10.583, 9.652], [7.892, 9.402, 7.631], [3.227, 3.897, 8.343], [1.141, 0.876, 9.622], [8.79, 0.58, 2.798], [9.943, 7.375, 0.553], [5.365, 10.399, 8.125], [6.389, 10.374, 1.706], [2.936, 9.322, 5.339], [1.684, 1.439, 1.32], [4.919, 3.817, 4.288], [3.959, 0.991, 6.393], [8.086, 6.328, 6.72], [2.651, 9.802, 7.82], [6.537, 2.141, 2.897], [9.44, 8.991, 4.473], [4.265, 8.682, 3.157], [2.22, 10.341, 3.124], [0.004, 5.518, 4.948], [6.851, 7.097, 3.891], [3.005, 5.1, 3.016], [1.67, 5.231, 9.875], [6.631, 4.666, 2.456], [9.224, 4.797, 0.599], [1.378, 0.715, 6.065], [2.31, 3.935, 5.17], [3.135, 2.321, 3.271], [5.285, 4.302, 10.12], [9.654, 0.964, 8.105], [7.355, 5.934, 9.368], [9.797, 6.626, 8.671], [2.723, 6.799, 1.116]], "Sc": [[6.074, 8.736, 2.784], [3.792, 9.12, 9.175], [5.668, 6.45, 10.157]], "Si": [[5.318, 1.192, 7.263], [7.142, 0.658, 2.741], [8.904, 10.256, 8.646], [2.737, 10.518, 6.414], [1.967, 1.267, 2.865], [10.518, 1.827, 9.303], [3.337, 3.794, 3.927], [7.102, 6.208, 2.567], [0.885, 4.482, 5.739], [2.379, 6.643, 10.191], [6.661, 9.613, 8.734], [10.382, 7.741, 9.679], [2.059, 6.318, 2.518], [4.314, 3.241, 9.36], [1.674, 4.307, 8.538], [2.434, 1.005, 10.599], [0.291, 1.547, 5.256], [8.789, 10.401, 4.247], [8.455, 5.814, 8.167], [6.409, 3.574, 3.679], [2.83, 8.983, 3.763], [9.841, 5.993, 1.409]], "Y": [[7.827, 3.673, 10.244], [8.985, 6.91, 4.906], [8.31, 2.774, 6.438]]}}, "run_times": ["a learned potential's quench at 7 K/ps in LAMMPS, 4 melts to a run, 4 runs (398 to 401 atoms): 4,592 to 4,696 s each on 4 vCPUs (AMD EPYC, Intel Xeon).", "a learned potential's quench of 6 small cells in LAMMPS (81 atoms): 209 s on 4 vCPUs (AMD EPYC).", "r²SCAN relaxation, 6 runs (79 to 81 atoms): 36 to 65 s each on 16 vCPUs (AMD EPYC).", "r²SCAN single point, 6 runs (79 to 81 atoms): 6 to 15 s each on 16 vCPUs (AMD EPYC, Intel Xeon).", "HSE06 single point, 6 runs (79 to 81 atoms): 15 to 38 s each on 16 vCPUs (AMD EPYC, Intel Xeon)."]}